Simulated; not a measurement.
{"title": "Ordered monolayers of R–PO(OH)₂ (R = benzyl) on bare GaN(10-10)", "method": "Plane-wave PAW DFT in VASP 6.6.1, at 0 K with no vibrations. rev-vdW-DF2 relaxed the structures, and r²SCAN+rVV10, optB88-vdW and BEEF-vdW are single points on those. The three vdW-DFs use VASP's recommended PAW datasets at 500 eV, and r²SCAN+rVV10 harder ones at 600 eV. The single points have real-space projectors, a dipole correction and on a metal a finer mesh of k-points than the relaxations. Smearing is Gaussian, of 0.15 eV on a metal and otherwise 0.03, and energies are extrapolated to none. At each density, rigid molecules with extended chains were packed from random starts, the learned potential PET-MAD-S with D3 relaxed and varied the best of those, and DFT relaxed the lowest few. The free molecule is the lowest of up to four conformers, with its chain extended. A second search on the potential began from the lowest arrangements of the heads and their protons that it had found with ethyl tails.", "known_errors": "This kind of calculation missed our marks against measured monolayers, each of which was compared at its measured density, or else at the one with the lowest energy per molecule. For 33 layers the change of work function was off by 0.5 to 0.6 eV (69 to 87%, by the functional), mostly too negative, which is about as poor as guessing one value. Only 8 of those were measured from a clean face, and there rev-vdW-DF2 was off by 0.4 eV (56%). The tilts of 22 were off by 23° (109%), mostly too large. The thicknesses of 13 were off by 18%, and the densities of 18 by 19%, both mostly too small. The energies are unchecked. A second, harder search of 55 random layers found a packing over 0.1 eV lower for 3 of them, by up to 0.3 eV (16%). It moved their changes of work function, which depend strongly on the packing, by about 0.14 eV (12%) on average, and by up to 1.6 eV. Finer k-points moved 16 layers' energies by at most 0.02 eV (0.3% on average). The layer is a perfect crystal with at most three molecules in its cell, on a flat face. So small a cell can space the heads unevenly, which overstates a layer's crowding. A real layer has disordered chains, domains and pinholes, and may rebuild the face, as thiolates do on Cu, Ag and Au by binding adatoms. The search started from the stated form of the head, with acidic protons free to move, so another form may be lower. No barrier to forming the layer, or to its falling apart, was calculated. The energies leave out the entropy that a gas loses on binding, and any solvent, so they don't by themselves say which density forms. ", "face": {"name": "bare GaN(10-10)", "made": "The slab was cut from the bulk crystal, with 4 bilayers and a bare, relaxed back. The lowest 2 are held. It keeps the lattice constants of r²SCAN+rVV10, and was relaxed again in each layer's own cell."}, "molecule": {"formula": "C₇H₉O₃P", "smiles": "OP(=O)(O)Cc1ccccc1", "R": "benzyl"}, "equation": "R–PO(OH)₂ → RPO₃H* + H*", "notation": "* marks what is on the face, and a negative energy is downhill from the clean face and the gas. The H* is on one of the face's anions. A tilt is from the face's normal, and the thickness runs from the clean face's highest atom to each molecule's highest, both other than H, and is averaged over the cell's molecules. The change of work function is that of the vacuum level over the face, against that under the slab. It leaves out band bending.", "layers": [{"molecules_per_nm²": 4.06, "area_per_molecule_Å²": 24.7, "molecules_in_the_cell": 2, "k_points": "2×3", "energy_of_the_equation_per_molecule_eV": {"rev-vdW-DF2": -4.58, "r²SCAN+rVV10": -4.95, "optB88-vdW": -4.91, "BEEF-vdW": -4.16}, "energy_per_area_in_rev-vdW-DF2_eV_per_nm²": -18.6, "change_of_work_function_eV": {"rev-vdW-DF2": 0.6, "r²SCAN+rVV10": 0.73, "optB88-vdW": 0.62, "BEEF-vdW": 0.79}, "tilt_of_each_tail_degrees": [42, 29], "thickness_Å": 7.7, "each_molecule's_bonds_to_the_face_Å": ["O–Ga 1.85, O–Ga 1.88", "O–Ga 1.84"], "packings_relaxed_with_the_potential": 480, "DFT's_other_packings_above_it_eV_per_molecule": [0.0, 0.03, 0.04], "notes_on_the_results": {"doubts": ["Protons moved as it relaxed. In each cell the molecules have given 3 to the face, where by the equation they give 2. The values are of the relaxed structure."]}}, {"molecules_per_nm²": 3.04, "area_per_molecule_Å²": 32.9, "molecules_in_the_cell": 1, "k_points": "3×3", "energy_of_the_equation_per_molecule_eV": {"rev-vdW-DF2": -5.54, "r²SCAN+rVV10": -5.99, "optB88-vdW": -5.86, "BEEF-vdW": -5.12}, "energy_per_area_in_rev-vdW-DF2_eV_per_nm²": -16.9, "change_of_work_function_eV": {"rev-vdW-DF2": 0.66, "r²SCAN+rVV10": 0.8, "optB88-vdW": 0.69, "BEEF-vdW": 0.84}, "tilt_of_each_tail_degrees": [65], "thickness_Å": 6.4, "each_molecule's_bonds_to_the_face_Å": ["O–Ga 1.84, O–Ga 1.87"], "packings_relaxed_with_the_potential": 240, "DFT's_other_packings_above_it_eV_per_molecule": [0.06, 0.14], "notes_on_the_results": {"doubts": ["Protons moved as it relaxed. In each cell the molecules have given 2 to the face, where by the equation they give 1. The values are of the relaxed structure."]}}, {"molecules_per_nm²": 2.43, "area_per_molecule_Å²": 41.1, "molecules_in_the_cell": 2, "k_points": "2×2", "energy_of_the_equation_per_molecule_eV": {"rev-vdW-DF2": -5.69, "r²SCAN+rVV10": -6.18, "optB88-vdW": -6.03, "BEEF-vdW": -5.14}, "energy_per_area_in_rev-vdW-DF2_eV_per_nm²": -13.8, "change_of_work_function_eV": {"rev-vdW-DF2": 0.31, "r²SCAN+rVV10": 0.4, "optB88-vdW": 0.32, "BEEF-vdW": 0.46}, "tilt_of_each_tail_degrees": [108, 65], "thickness_Å": 4.9, "each_molecule's_bonds_to_the_face_Å": ["O–Ga 1.85, O–Ga 1.89", "O–Ga 1.88, O–Ga 1.89"], "packings_relaxed_with_the_potential": 479, "DFT's_other_packings_above_it_eV_per_molecule": [0.03, 0.15], "notes_on_the_results": {"doubts": ["Protons moved as it relaxed. In each cell the molecules have given 4 to the face, where by the equation they give 2. The values are of the relaxed structure."]}}], "between_the_densities": {"molecules_per_nm²_with_the_lowest_energy_per_molecule": {"rev-vdW-DF2": 2.43, "r²SCAN+rVV10": 2.43, "optB88-vdW": 2.43, "BEEF-vdW": 2.43}, "one_density_is_within_0.05_eV_of_the_lowest_in_every_method": true, "energy_of_each_added_molecule_eV": {"from 2.43 to 3.04 per nm²": {"rev-vdW-DF2": -4.9, "r²SCAN+rVV10": -5.2, "optB88-vdW": -5.2, "BEEF-vdW": -5.1}, "from 3.04 to 4.06 per nm²": {"rev-vdW-DF2": -1.7, "r²SCAN+rVV10": -1.8, "optB88-vdW": -2.0, "BEEF-vdW": -1.3}}, "note": "An added molecule's energy is a small difference between two layers, which magnifies their errors several times."}, "structure_of_one_layer": {"molecules_per_nm²": 4.06, "cell_Å": [[-8.053, 1.516, 0.0], [-0.323, -6.063, 0.0], [0.0, 0.0, 36.0]], "atoms_Å": ["Ga -1.47 -0.62 1.25 held", "N -2.65 -5.10 1.00 held", "Ga -1.55 -3.80 1.80 held", "N -2.48 -2.09 1.88 held", "Ga -0.33 -6.04 3.78 held", "N -1.26 -4.34 3.73 held", "Ga -8.21 -1.52 4.62 held", "N -1.09 -1.32 4.65 held", "Ga -6.99 -3.78 6.51", "N -7.92 -2.07 6.49", "Ga -1.56 -3.79 7.45", "N -2.49 -2.07 7.46", "Ga -8.06 1.53 9.30", "N -1.25 -4.35 9.33", "Ga -0.12 -3.02 10.20", "N -3.88 -2.85 10.16", "Ga -7.06 -3.65 1.25 held", "N -7.91 -2.07 1.00 held", "Ga -6.81 -0.77 1.80 held", "N -7.74 0.94 1.88 held", "Ga -5.59 -3.01 3.78 held", "N -6.52 -1.31 3.73 held", "Ga -5.42 -0.00 4.62 held", "N -6.68 -4.35 4.65 held", "Ga -4.18 -2.27 6.51", "N -5.12 -0.56 6.48", "Ga -6.82 -0.75 7.40", "N -7.75 0.97 7.44", "Ga -5.58 -3.02 9.26", "N -6.51 -1.31 9.24", "Ga -5.43 0.00 10.19", "N -1.07 -1.34 10.18", "Ga -4.27 -2.13 1.25 held", "N -5.12 -0.56 1.00 held", "Ga -4.02 0.75 1.80 held", "N -5.27 -3.61 1.88 held", "Ga -2.80 -1.50 3.78 held", "N -3.73 0.21 3.73 held", "Ga -2.95 -4.55 4.62 held", "N -3.88 -2.83 4.65 held", "Ga -1.40 -0.75 6.52", "N -2.65 -5.10 6.50", "Ga -4.36 -5.31 7.41", "N -5.28 -3.59 7.42", "Ga -2.79 -1.49 9.33", "N -3.74 0.20 9.27", "Ga -2.98 -4.55 10.19", "N -6.66 -4.35 10.14", "O -7.71 -1.86 11.98", "P -6.26 -1.69 12.65", "O -5.55 -0.46 11.98", "O -5.46 -2.96 12.52", "C -6.57 -1.13 14.36", "C -6.29 -2.13 15.45", "C -6.90 -3.39 15.48", "C -6.67 -4.26 16.54", "C -5.81 -3.90 17.58", "C -5.18 -2.66 17.56", "C -5.43 -1.78 16.50", "H -4.15 -2.67 11.16", "H -7.62 -0.77 14.38", "H -5.95 -0.23 14.48", "H -7.57 -3.70 14.67", "H -7.18 -5.23 16.56", "H -5.63 -4.60 18.41", "H -4.49 -2.36 18.35", "H -4.93 -0.80 16.49", "O -9.12 -4.94 12.81", "P -10.22 -3.97 13.13", "O -11.15 -3.71 11.90", "O -9.68 -2.55 13.63", "C -11.36 -4.48 14.43", "C -10.70 -4.82 15.74", "C -10.61 -3.87 16.77", "C -10.04 -4.20 17.99", "C -9.54 -5.48 18.21", "C -9.60 -6.43 17.19", "C -10.19 -6.10 15.96", "H -8.92 -2.22 13.07", "H -11.88 -5.36 14.01", "H -12.10 -3.66 14.53", "H -11.02 -2.86 16.60", "H -9.99 -3.45 18.79", "H -9.08 -5.74 19.17", "H -9.20 -7.44 17.34", "H -10.27 -6.86 15.18", "H -6.73 -4.07 11.14", "H -1.11 -1.04 11.19"]}, "run_times": ["rev-vdW-DF2 relaxation of a molecule in VASP, with the learned potential PET-MAD-S choosing the steps, 4 runs (20 atoms): 367 to 584 s each on 32 vCPUs (AMD EPYC).", "single points of a molecule in VASP, in rev-vdW-DF2, optB88-vdW, BEEF-vdW (20 atoms): 721 s on 32 vCPUs (AMD EPYC).", "single points of a molecule in VASP, in r²SCAN+rVV10 (20 atoms): 303 s on 32 vCPUs (AMD EPYC).", "search over packings with the learned potential PET-MAD-S and D3, 20 runs (74 to 120 atoms): 692 to 2,177 s each on 32 vCPUs (AMD EPYC, Intel Xeon).", "rev-vdW-DF2 relaxation in VASP, with the learned potential PET-MAD-S choosing the steps, 12 runs (52 to 120 atoms): 284 to 1,686 s each on 32 vCPUs (AMD EPYC, Intel Xeon).", "rev-vdW-DF2 relaxation in VASP, with the learned potential PET-MAD-S choosing the steps, 6 runs (32 to 48 atoms): 377 to 570 s each on 16 vCPUs (AMD EPYC, Intel Xeon).", "single points in VASP, in rev-vdW-DF2, optB88-vdW, BEEF-vdW, 4 runs (52 to 120 atoms): 391 to 1,965 s each on 32 vCPUs (AMD EPYC, Intel Xeon).", "single points in VASP, in r²SCAN+rVV10, 6 runs (32 to 120 atoms): 1,072 to 6,559 s each on 32 vCPUs (AMD EPYC).", "single points in VASP, in rev-vdW-DF2, with spin, 3 runs (52 to 120 atoms): 369 to 967 s each on 32 vCPUs (AMD EPYC).", "single points in VASP, in rev-vdW-DF2, optB88-vdW, BEEF-vdW, 2 runs (32 to 48 atoms): 716 to 1,157 s each on 16 vCPUs (AMD EPYC).", "search over packings with the learned potential PET-MAD-S and D3, 10 runs (45 to 52 atoms): 197 to 415 s each on 16 vCPUs (AMD EPYC, Intel Xeon)."]}